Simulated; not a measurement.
{"series": "Local modes of Mg_C–H_i in diamond, by charge", "what_changes": "the charge", "about": "These values are gathered from the members' own records, and the series may have further members that aren't given here. A pair of members is compared in the methods that have both. The methods disagree on it if two put it in opposite orders, each by more than any stated margin, and it's otherwise too close to tell if one is within that margin. Signs are counted likewise. A percentage is null where the mean size is within the margin. Agreement between methods doesn't show that they're right.", "quantities": [{"quantity": "the harmonic wavenumber of the highest local vibrational mode of the defect's light atoms and their neighbours, in cm⁻¹", "methods_and_checks": ["Plane-wave PAW DFT in VASP, by finite displacements, in cells of 64 to 224 sites. Each method relaxes the defect itself, on one fixed lattice. A mode counts as local only outside the host's phonon bands, so a defect with none may still vibrate faster than one whose mode lies in a gap between them. Another method's value is for the mode that is highest in r²SCAN, though it may not be that method's own highest. It's r²SCAN's value times their ratio, which may be from a smaller cell or fewer k-points. A small v is a vacancy. For modes of H, r²SCAN passed a check against 43 measured lines, mostly stretches, in Si, Ge, III–V and II–VI compounds and oxides. Taking the anharmonic fundamental where one is given, it was 3.3% off on average and 12% at worst, and its changes between defects in one host were 15% off, with the right sign in all 61 that were over 3%. Ten of those stretches have only a harmonic value, which was 5% too high on average. With the same anharmonic shifts, HSE06 was about 4% off (mostly too high), PBEsol 6% (mostly too low) and RPBE 3%."], "members": [{"member": "-1", "note": "In r²SCAN it lies 189% above the host's phonon bands. The light atom with the largest share is H (95%), which is nearest to C at 1.03 Å and Mg at 1.56 Å. It's sensitive to the cell's size.", "r²SCAN": 3897.0, "RPBE": 3509.0}, {"member": "0", "note": "In r²SCAN it lies 173% above the host's phonon bands. The light atom with the largest share is H (95%), which is nearest to C at 1.04 Å and Mg at 1.57 Å.", "r²SCAN": 3685.0, "RPBE": 3351.0}, {"member": "+1", "note": "In r²SCAN it lies 205% above the host's phonon bands. The light atom with the largest share is H (95%), which is nearest to C at 1.02 Å and Mg at 1.58 Å.", "r²SCAN": 4116.0, "HSE06": 4128.0, "PBEsol": 3870.0, "RPBE": 4096.0}], "agreement": {"margin": 10.0, "all methods": {"on_each_member's_sign": {"agree": 3, "disagree": 0}, "on_each_pair's_order": {"agree": 3, "disagree": 0}}, "RPBE against r²SCAN": {"on_each_member's_sign": {"agree": 3, "disagree": 0}, "on_each_pair's_order": {"agree": 3, "disagree": 0}, "mean_difference": -247.0, "mean_absolute_difference_as_percent_of_the_mean_size": 6.3, "mean_absolute_difference_in_changes_between_members_as_percent_of_their_mean_size": 85.4}}}]}